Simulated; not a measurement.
{"property": "local vibrational modes of a defect", "host": "silicon", "formula": "Si", "defect": "Au on a site of Si paired with an interstitial Si", "symbol": "Au_Si–Si_i", "charge": "-1", "space_group_of_the_host": "Fd-3m", "series": ["Local modes of an interstitial Si paired with another defect, in silicon", "Local modes of Au_Si–Si_i in silicon, by charge", "Local modes of Au_Si–Si_i(-1) across hosts"], "method": "Every value is calculated by DFT, and not measured, in the plane-wave PAW program VASP 6.6.1, and is in the meta-GGA r²SCAN unless it's under another method's name. The cell has 216 sites, on the lattice of r²SCAN in our DFT code, with one mean-value k-point, a cutoff of 500 eV and the PAW files Au_sv_GW and Si. Its charge has a uniform background, and its forces no correction for that. Each run began with a rough one in PBEsol, from neutral atoms, whose mismatch in charge can set off a BRMIX warning there. The form and spin that it starts from were the lowest at this charge in HSE06, in a search of many sites, shapes and spins in our DFT code, on an earlier build, in which this charge is stable for some Fermi levels. That leaves out states whose carrier spreads into the host's bands. Such a search misses a lower form in about 4% of cases. r²SCAN relaxed that start, and moved the light atom (Si#1) by ±0.02 Å along three axes. The other force constants began as the perfect supercell's in r²SCAN, with guessed springs for new bonds. Those that a local mode needs were then calculated, by further moves along it, until at least 95% of it lay along calculated moves. That analysis is by our own code. To compare methods, r²SCAN, the screened hybrid HSE06 and the GGAs PBEsol and RPBE were each set to relax the defect in a cell of 64 sites with one k-point, and to move one light atom there along its stiffest axis. All keep that one lattice. Each method's own would change its values. There is no dispersion term, spin–orbit coupling, temperature or zero-point expansion of the lattice.", "lab_check": "For modes of heavier atoms, r²SCAN passed a check against 45 measured lines in semiconductors, with none in an oxide. It found no mode for one. Its harmonic values of the rest were 2.0% off on average and 9% at worst, and its changes between defects in one host were 8% off, with the right sign in 269 of the 270 that were over 3%. HSE06 was about 2% off, and PBEsol and RPBE 3 to 4% too low. Over both H and heavier atoms, 45 isotope shifts were 4.6% off. Most of the measured lines were read in abstracts, reviews and tables, and no mode in a gap of the host's bands was among them.", "known_error": "In four defects in silicon, a 2×2×2 k-mesh changed the local modes in this cell by at most 1.3%. But it changed the two of H beside Pt by 6% and 25%, and H beside Ag didn't converge on it, so a defect with a deep level and a soft bond can be much further off. Harder PAW files at 950 eV changed 115 defects' modes by 0.5% on average and 7% at most. Moving every atom changed three defects' by at most 0.2%. A mode near a band's edge can count as local in one cell and not in another, and one can be missed if it's weakly localised, above all in a gap, or if it lies mostly on a displaced neighbour. Under 1,000 cm⁻¹ HSE06's values, which come from its forces, are now and then rough. ", "definitions": "A local mode here lies outside the perfect crystal's phonon bands (over 1% above their top, or in a gap and 2.5% clear of them), and has at least 30% of its kinetic energy on the light atoms and their neighbours. The defect's other atoms may have modes of their own, which are given apart, and only where they were calculated and lie over 2% above the bands. The point group is that of the atoms within about 3 Å of the defect, to 0.05 Å. Modes that it makes degenerate are given as one, at their mean, since the cell's shape and its k-points can split them, and can lower the point group too. Wavenumbers are harmonic unless they're called anharmonic, and are for each element's commonest isotope. Whether a mode shows in infrared absorption or Raman scattering isn't calculated. A light atom's force constants and own wavenumbers are with every other atom held, along its three principal axes, and aren't lines of a spectrum. Its quartiles are those of the wavenumbers among which its kinetic energy along that axis is shared once all atoms move. Inside the host's bands these are rough, since they rest mostly on the perfect crystal's force constants, and are no sharp lines. A small v is a vacancy.", "structure_in_r²SCAN": {"shape": "One Si lies between the sites, with 1 Au at 2.32 Å and 9 Si at 2.52 to 3.02 Å. One Au lies 0.40 Å from a 4-fold site of Si, with 5 Si at 2.29 to 2.58 Å. Those two atoms are 2.32 Å apart.", "point_group": "C3v", "atoms_Å": {"Si#1": "0.000 0.000 0.000", "Au#2": "-1.340 -1.340 1.342", "Si#3": "0.288 -2.491 -0.288", "Si#4": "-2.491 0.287 -0.288", "Si#5": "0.290 0.290 2.491", "Si#6": "1.664 1.664 1.129", "Si#7": "1.663 -1.133 -1.664", "Si#8": "-1.133 1.662 -1.664", "Si#9": "2.996 0.259 -0.262", "Si#10": "0.260 0.259 -2.996", "Si#11": "0.259 2.995 -0.262"}, "largest_force_left_eV/Å": 0.008}, "electrons_in_r²SCAN": {"net_spin_μB": 0, "least_gap_within_one_spin_at_the_k_point_eV": 0.93, "energies_of_other_net_spins_above_it_unrelaxed_with_64_sites_and_one_k_point_eV": {"2 μB": 1.02}}, "top_of_the_host's_phonon_bands_in_r²SCAN": "519 cm⁻¹, from the force constants of a perfect cell of 216 sites.", "local_modes": "In r²SCAN none was found about Si#1, whose motion is shared among the host's own modes, or only weakly localised.", "light_atoms_in_r²SCAN": [{"atom": "Si#1", "neighbours_Å": {"Au#2": 2.322, "Si#3": 2.524, "Si#4": 2.524, "Si#5": 2.525, "Si#6": 2.61, "Si#7": 2.611, "Si#8": 2.611, "Si#11": 3.018, "Si#9": 3.018, "Si#10": 3.018}, "principal_axes": [{"axis": "-0.58 -0.58 0.58", "force_constant_eV/Å²": 15.4, "own_wavenumber_cm⁻¹": 387, "quartiles_cm⁻¹": [360, 400, 440]}, {"axis": "-0.75 0.10 -0.65", "force_constant_eV/Å²": 6.51, "own_wavenumber_cm⁻¹": 251, "quartiles_cm⁻¹": [190, 220, 290]}, {"axis": "-0.32 0.81 0.49", "force_constant_eV/Å²": 6.5, "own_wavenumber_cm⁻¹": 251, "quartiles_cm⁻¹": [190, 220, 290]}]}], "own_wavenumber_of_Si#1_along_its_stiffest_axis": {"by_method_with_64_sites_and_one_k_point_cm⁻¹": {"r²SCAN": 383, "HSE06": 389, "PBEsol": 366, "RPBE": 364}, "methods'_range_as_%_of_their_mean": 6.6}, "bonds_by_method_with_64_sites_and_one_k_point_Å": {"Si#1–Au#2": {"r²SCAN": 2.333, "HSE06": 2.326, "PBEsol": 2.356, "RPBE": 2.373}}, "host_crystal": {"primitive_cell_Å": ["0.0000 2.7221 -2.7221", "-2.7221 -2.7221 0.0000", "0.0000 2.7221 2.7221"], "supercell_matrices": {"216 sites": [[-3, -6, -3], [-3, 0, 3], [-3, 0, -3]], "64 sites": [[-2, -4, -2], [-2, 0, 2], [-2, 0, -2]]}}, "run_times": ["r²SCAN relaxation, force constants and local modes, in VASP, in the main cell (217 atoms): 5,347 s on 32 vCPUs (AMD EPYC).", "r²SCAN relaxation and displacements, in VASP, in the small cell (65 atoms): 392 s on 16 vCPUs (AMD EPYC).", "HSE06 relaxation and displacements, in VASP, in the small cell (65 atoms): 748 s on 16 vCPUs (AMD EPYC).", "PBEsol relaxation and displacements, in VASP, in the small cell (65 atoms): 160 s on 16 vCPUs (AMD EPYC).", "RPBE relaxation and displacements, in VASP, in the small cell (65 atoms): 153 s on 16 vCPUs (AMD EPYC).", "r²SCAN single point at another spin, in VASP, in the small cell (65 atoms): 61 s on 16 vCPUs (AMD EPYC)."]}